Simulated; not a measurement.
{"property": "nucleation of a metal on a surface: a small cluster, flat against heaped", "metal": "Bi", "atoms": 4, "substrate": "bare InP(110)", "series": ["Bi clusters on bare InP(110), by the number of atoms", "Clusters of 4 atoms on bare InP(110), by the metal", "Clusters of 4 Bi atoms, by the substrate"], "slab": "The slab was cut from the bulk crystal, with 5 atomic layers and a bare, relaxed back. The lowest 2 are held. Its cell has 60 atoms.", "method": "Plane-wave PAW DFT, with a dipole correction, a 2×2 k-mesh shifted off Γ and 0.03 eV of Gaussian smearing, from which the energies are extrapolated to none. r²SCAN+rVV10 (cutoff 450 eV) chose the structures. PBEsol (420 eV) and rev-vdW-DF2 (420 eV) relaxed those again wherever they give a value, with no wider search. All are on r²SCAN+rVV10's lattice. HSE06+D3(BJ) (420 eV) gives single points on r²SCAN+rVV10's structures. In the DFT code each final energy had a search for lower electronic states with collinear spins, which doesn't try every magnetic order. There is no spin–orbit, zero-point or thermal term, and no vibrations were calculated. The free atom is in each method's lowest state, which needn't be the real atom's.", "search": "The learned potentials PET-MAD-S v1.6.0 and PET-OMat-S v1.0.0 (with D3) and a third one relaxed 450 random, grown and altered starts, and any that split or came within 4.3 Å of its periodic image was dropped. r²SCAN+rVV10 at 450 eV on a 1×1 k-mesh shifted off Γ began to relax 15 of their low structures, and went on with 2, of which 2 had the full settings. A potential also chose some of the relaxations' steps, but every structure here ends on DFT's own forces (at most 0.06 eV/Å, or 0.08 in the other relaxed methods).", "definitions": "A cluster is heaped if an atom sits on top of others, or stands over 1.2 Å above one and clearly further from the slab, so an upright one counts. Any other is called flat, and can be tilted, puckered or even three-dimensional. Either may be a saddle. One under which a bond of the slab has parted counts apart, as reacted. Reactions, alloying and defects weren't searched for. But for their difference, the energies are of the lower of flat and heaped, and a positive binding is a gain.", "known_errors": "This method missed our own marks against measurements. In r²SCAN+rVV10, dimers' binding on metals had a median error of 47% (0.09 eV; always guessing the measured median gives 34%), too strong in 6 of 14, with the right sign in 10 of 11 changes over 0.1 eV. Lone atoms' binding, nearly all on metals, had a median error of 26% (0.53 eV; always guessing the measured median gives 15%), too strong in 21 of 26, with the right sign in 48 of 62 changes over 0.1 eV. Whether the flat cluster of six is the lower gave the observed wetting in 50 of 59 pairs, and wrongly said 'wets' in 9 and 'does not wet' in 0, while guessing that metals alone are wetted gets 50. No nitride, silica or passivated face was among these. A search of twice the effort from another seed, on 25 random pairs of this sort, ended over 0.1 eV lower for 8 of 129 structures and as much higher for 1 (by at most 1.2 eV, or 11% of that one's binding against free atoms). It found 6 forms that the first hadn't, and missed 3. With a denser mesh (and a metal one layer thicker) or a wider sheet, the binding per atom of 12 clusters of four against free atoms moved by at most 0.09 eV (2%). Heaped less flat moved by at most 0.11 eV (10% of its mean size), but for one case whose new search missed the lowest heap, by 2.0 eV.", "energies_eV": {"heaped less flat, for the whole cluster (positive if flat is lower)": {"r²SCAN+rVV10": 0.51, "PBEsol": 0.43, "rev-vdW-DF2": 0.46, "HSE06+D3(BJ)": 0.54}, "binding per atom, against lone adatoms": {"r²SCAN+rVV10": 0.73, "PBEsol": 0.77, "rev-vdW-DF2": 0.72, "HSE06+D3(BJ)": 0.8}, "binding of the last atom, against a lone adatom": {"r²SCAN+rVV10": 1.51, "PBEsol": 1.61, "rev-vdW-DF2": 1.58}, "binding per atom, against free atoms": {"r²SCAN+rVV10": 2.59, "PBEsol": 2.91, "rev-vdW-DF2": 2.83, "HSE06+D3(BJ)": 2.87}, "binding against two clusters, of 2 and 2 atoms": {"r²SCAN+rVV10": 1.89, "PBEsol": 1.71, "rev-vdW-DF2": 1.89, "HSE06+D3(BJ)": 1.97}}, "agreement_on_the_sign": {"heaped less flat, for the whole cluster (positive if flat is lower)": "all 4 methods agree", "binding per atom, against lone adatoms": "all 4 methods agree"}, "structures_in_r²SCAN+rVV10": {"surface_cell_ang": [[12.49, 0.0], [0.0, 11.77]], "flat": {"shape": "planar", "raised_atoms": 0, "distances_between_neighbours_ang": [3.05, 3.07, 3.08], "each_atom's_nearest_in_the_slab_ang": ["P 2.63", "P 2.68", "In 2.88", "P 2.77, In 3.05"], "heights_over_the_clean_slab's_highest_atom_but_H_ang": [2.07, 1.62, 2.42, 1.66], "largest_move_of_a_slab_atom_but_H_ang": 0.81, "bader_charge_e": 0.41, "atoms'_Hirshfeld_moments_muB": [0.0, 0.0, 0.0, 0.0], "moment_of_the_cell_muB": 0.0, "highest_filled_and_lowest_empty_level_on_the_mesh_from_the_vacuum_eV": [-4.97, -3.47], "binding_within_the_cluster_lifted_off_and_frozen_eV": 4.82, "binding_of_that_frozen_cluster_to_the_slab_eV": 5.55, "distance_to_its_periodic_image_ang": 7.4, "atoms_from_its_middle_ang": ["Bi -0.60 1.49 0.13", "Bi 2.15 2.80 -0.32", "Bi 0.48 -1.37 0.48", "Bi -2.03 -2.92 -0.28"], "nearest_slab_atoms_ang": ["P -1.08 0.83 -2.37", "P 2.94 1.05 -2.20", "P -1.03 -4.83 -2.02", "In 1.00 -0.66 -2.27", "In -3.13 -0.75 -2.14", "In 1.28 5.23 -2.05"]}, "heaped": {"shape": "three-dimensional", "raised_atoms": 1, "distances_between_neighbours_ang": [3.01, 3.06, 3.06, 3.08], "each_atom's_nearest_in_the_slab_ang": ["P 2.59", "In 2.90, In 3.09", "P 2.64", "In 3.97"], "heights_over_the_clean_slab's_highest_atom_but_H_ang": [1.32, 1.85, 1.93, 3.33], "largest_move_of_a_slab_atom_but_H_ang": 0.77, "bader_charge_e": 0.32, "atoms'_Hirshfeld_moments_muB": [0.0, 0.0, 0.0, 0.0], "moment_of_the_cell_muB": 0.0, "highest_filled_and_lowest_empty_level_on_the_mesh_from_the_vacuum_eV": [-4.95, -3.39], "binding_within_the_cluster_lifted_off_and_frozen_eV": 5.47, "binding_of_that_frozen_cluster_to_the_slab_eV": 4.38, "distance_to_its_periodic_image_ang": 7.1, "atoms_from_its_middle_ang": ["Bi 0.84 1.87 -0.79", "Bi 1.09 -2.80 -0.26", "Bi -2.11 1.20 -0.18", "Bi 0.18 -0.28 1.22"], "nearest_slab_atoms_ang": ["P 1.25 0.13 -2.66", "P -2.68 -0.26 -2.30", "In -0.53 -1.72 -2.41", "In 3.20 -1.50 -2.10"]}}, "states_in_HSE06+D3(BJ)": {"flat": {"moment_of_the_cell_muB": 0.0, "highest_filled_and_lowest_empty_level_on_the_mesh_from_the_vacuum_eV": [-5.13, -3.27]}, "heaped": {"moment_of_the_cell_muB": 0.0, "highest_filled_and_lowest_empty_level_on_the_mesh_from_the_vacuum_eV": [-5.1, -3.21]}, "clean slab": {"band_edges_from_the_vacuum_on_a_2x2_mesh_through_Gamma_eV": [-5.6, -3.9]}, "D3's_part_of_heaped_less_flat_which_can_jump_with_coordination_eV": 0.05}, "lone_adatom": {"binding_against_the_free_atom_eV": {"r²SCAN+rVV10": 1.86, "PBEsol": 2.14, "rev-vdW-DF2": 2.11, "HSE06+D3(BJ)": 2.07}, "in_r²SCAN+rVV10": {"each_atom's_nearest_in_the_slab_ang": ["P 2.71"], "heights_over_the_clean_slab's_highest_atom_but_H_ang": [1.1], "largest_move_of_a_slab_atom_but_H_ang": 0.4, "bader_charge_e": 0.12, "atoms'_Hirshfeld_moments_muB": [0.6], "moment_of_the_cell_muB": 1.0, "highest_filled_and_lowest_empty_level_on_the_mesh_from_the_vacuum_eV": [-5.15, -4.25]}}, "free_atom's_unpaired_electrons": {"r²SCAN+rVV10": 3.0, "PBEsol": 3.0, "rev-vdW-DF2": 3.0, "HSE06+D3(BJ)": 3.0}, "clean_slab_in_r²SCAN+rVV10": {"band_edges_from_the_vacuum_on_a_2x2_mesh_through_Gamma_eV": [-5.41, -4.07]}, "other_runs": "Those of the lone adatom, the clean slab and the other references are in this pair's record of two atoms, and each smaller cluster's in its own.", "run_times": ["relaxations with a learned potential, and not DFT, 5 runs (64 atoms): 1 to 15 s each on one shared H100.", "search for a cluster's structures on the learned potential PET-MAD-S v1.6.0 (64 atoms): 260 s on 8 vCPUs (AMD EPYC).", "search for a cluster's structures on the learned potential PET-OMat-S v1.0.0 (64 atoms): 204 s on 8 vCPUs (AMD EPYC).", "r²SCAN+rVV10 points of a first look at a cluster, in the DFT code, 9 runs (64 atoms): 11 to 15 s each on one H100.", "r²SCAN+rVV10 points of a first look at a cluster (first steps chosen on PET-MAD-S v1.6.0, corrected to them), in the DFT code, 2 runs (64 atoms): 18 to 19 s each on one H100.", "r²SCAN+rVV10 points of a first look at a cluster (first steps chosen on PET-OMat-S v1.0.0, corrected to them), in the DFT code, 4 runs (64 atoms): 16 to 17 s each on one H100.", "r²SCAN+rVV10 points that relax a cluster, in the DFT code, 2 runs (64 atoms): 8 s each on one H100.", "r²SCAN+rVV10 points that relax a cluster, with the search for lower states, in the DFT code, 2 runs (64 atoms): 15 to 16 s each on one H100.", "PBEsol points that relax a cluster, with the search for lower states, in the DFT code, 2 runs (64 atoms): 12 to 14 s each on one H100.", "rev-vdW-DF2 points that relax a cluster, with the search for lower states, in the DFT code, 2 runs (64 atoms): 14 to 15 s each on one H100.", "HSE06+D3(BJ) single point of a cluster on its slab, with the search for lower states, in the DFT code, 2 runs (64 atoms): 33 s each on one H100.", "r²SCAN+rVV10 single points of a cluster lifted off its slab, with the search for lower states, in the DFT code, 2 runs (4 atoms): 11 s each on one H100."]}